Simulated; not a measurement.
{"material": "R-3m SrZrN₂(10-14) on P2/c ScTaO₄(010)", "family": "junctions of semiconductors and insulators", "design": {"substrate": "ScTaO4", "film": "SrZrN2", "fit": 1}, "method": "One abrupt interface between two stoichiometric slabs in vacuum, at 0 K, with the film strained to the substrate. Indices are on the axes of each space group's standard setting. Each crystal was relaxed beforehand in r²SCAN+rVV10 in VASP. The learned potential PET-MAD ranked its faces and endings, and with D3 chose the arrangement, and but for magnetic metals and some other magnets set the film's thinning and inner displacements and each slab's far face, which DFT holds as they are. r²SCAN+rVV10 in our DFT code (PAW, 480 eV, dipole correction) relaxed up to 6 Å on each side of the interface, and the same atoms of each slab alone, for up to three pairs of endings. The values are those of the pair with the highest work of separation less the cost of its two cuts, which is the potential's less what the bare slabs gain in DFT. Band edges are those of the unstrained bulk crystals in HSE06, plus any spin–orbit shift from r²SCAN in VASP, lined up by the atoms' potentials in each slab's middle, and followed to the interface along any field there.", "check_against_measurements": {"summary": "The valence offsets were compared with published measurements on 103 pairs, whatever face was measured, and the conduction offsets on 40, many of them derived from measured gaps. They were 0.91 and 0.93 eV off (root mean square). Half of the valence offsets were within 0.38 eV, but 19 missed by over 1 eV, and the worst by 3.9 eV. Sorted afterwards, those with a face that is said to be made neutral by a partly filled plane, or with a warning of a field, did no better than predicting no change, and those with a gap of over 6 eV were about 1.2 eV off. The work and the dipole are unchecked. About a fifth of the library was added after this comparison: most of its magnets, ordered alloys and semimetals, every crystal of over 24 atoms, and those with Pr, Nd or a noble gas.", "properties": {"valence offset": {"bar": "missed, with a mean error in a change of 0.92 eV, against a bar of 0.35 and 1.76 for predicting no change", "least_change_taken_as_resolved": "0.95 eV"}, "conduction offset": {"bar": "missed, with a mean error in a change of 0.70 eV, against a bar of 0.35 and 1.42 for predicting no change", "least_change_taken_as_resolved": "0.95 eV"}}}, "known_limit": "Our DFT code often warns that a k-mesh, which is shifted off Γ, lacks the crystal's symmetry. For 107 bulk crystals with that warning, the HSE06 gaps were within 0.1 eV of VASP's. Its effect on the slabs is untested.", "warnings": ["Nothing tests how far the two crystals would react in time, or whether this interface could be grown. Other faces, endings or oxygen contents can give very different values."], "substrate": {"formula": "ScTaO4", "space_group": "P2/c", "lattice_lengths_A": [4.803, 5.675, 5.108], "face": "(010)", "cells_in_the_ending": 1, "outer_planes_before_relaxing": "O₂, Sc at 0.4 Å, Ta at 1.2 Å, O₂ at 1.6 Å", "on_the_relaxed_bare_face": "each element's outermost atom lies at a depth of 0.0 Å for O, 0.6 Å for Sc and 1.1 Å for Ta", "hse06_gap_eV": 5.79, "r2scan_rvv10_gap_without_spin_orbit_coupling_eV": 4.66, "spin_orbit_coupling_included": true, "bare_ionisation_energy_eV": 8.11, "bare_electron_affinity_eV": 2.32}, "film": {"formula": "SrZrN2", "space_group": "R-3m", "lattice_lengths_A": [3.37, 3.37, 17.731], "face": "(10-14)", "cells_in_the_ending": 1, "outer_planes_before_relaxing": "SrZrN, N at 0.3 Å, SrZrN at 2.5 Å, N at 2.8 Å", "on_the_relaxed_bare_face": "each element's outermost atom lies at a depth of 0.0 Å for Sr, 0.2 Å for N and 0.4 Å for Zr", "note": "The lattice lengths are the unstrained crystal's, and the bare levels the strained film's.", "hse06_gap_eV": 1.15, "r2scan_rvv10_gap_without_spin_orbit_coupling_eV": 0.6, "spin_orbit_coupling_included": true, "bare_ionisation_energy_eV": 3.6, "bare_electron_affinity_eV": 2.45}, "fit": "2 cells of SrZrN₂(10-14) on 2 of ScTaO₄(010), with [1-210] along [101], in 49.1 Å² and 176 atoms; the film is strained by +4.8% and −1.9% in the plane and −0.2% along its normal", "values": {"valence_offset_eV": 2.65, "conduction_offset_eV": -2.0, "work_of_separation_J_per_m2": 1.4, "shortest_distance_across_A": 2.16, "interface_dipole_eV": -1.87, "alignment": "straddling (type I), with the lower conduction edge in SrZrN₂ and the higher valence edge in SrZrN₂"}, "standard_errors": {}, "definitions": {"valence_offset_eV": "The film's valence edge less the substrate's.", "conduction_offset_eV": "The film's conduction edge less the substrate's.", "work_of_separation_J_per_m2": "The energy to part the interface into two relaxed slabs, with the film still strained.", "shortest_distance_across_A": "The shortest distance between an atom of the substrate and one of the film.", "interface_dipole_eV": "How far joining raises the film's levels against the substrate's, from where a common vacuum level puts them."}, "search": ["the learned potential PET-MAD, with D3's dispersion, relaxed 32 placings, and has a work of separation of 1.45 J/m² for this one", "ScTaO₄ ends, before relaxing and in one cell of its face, in O₂, Sc at 0.4 Å, Ta at 1.2 Å, O₂ at 1.6 Å", "SrZrN₂ ends, before relaxing and in one cell of its face, in SrZrN, N at 0.3 Å, SrZrN at 2.5 Å, N at 2.8 Å"], "other_endings": [], "bonding": "shortest distance across 2.16 Å (N–Sc, the film's atom first); contacts within 1.17 times their covalent radii and 0.7 Å of both atoms' shortest: N–Sc 4.1 per nm² at 2.16–2.31 Å, Zr–O 4.1 per nm² at 2.34–2.61 Å, Sr–O 6.1 per nm² at 2.37–2.75 Å", "structure": {"cell_A": [[-4.673, 5.107, 0.0], [-4.933, -5.107, 0.0], [0.0, 0.0, 60.48]], "symbols": "O O Sc Ta O O O O Ta Sc O O O O Sc Ta O O O O Ta Sc O O O O Sc Ta O O O O Ta Sc O O O O Sc Ta O O O O Ta Sc O O O O Sc Ta O O O O Ta Sc O O O O Sc Ta O O O O Ta Sc O O O O Sc Ta O O O O Ta Sc O O O O Sc Ta O O O O Ta Sc O O N Sr Zr N N Sr Zr N N Sr Zr N N Sr Zr N N Sr Zr N N Sr Zr N N Sr Zr N N Sr Zr N N Sr Zr N N Sr Zr N N Sr Zr N N Sr Zr N N Sr Zr N N Sr Zr N N Sr Zr N N Sr Zr N N Sr Zr N N Sr Zr N N Sr Zr N N Sr Zr N", "substrate_atoms": 96, "positions_from_the_learned_potential_A": [[-3.51, 2.29, 7.45], [-1.24, 0.28, 7.45], [-4.84, -1.27, 8.06], [-2.38, 1.28, 8.53], [-8.3, -0.26, 9.07], [-6.19, -2.28, 9.07], [-1.33, 0.29, 10.22], [-3.41, 2.27, 10.22], [-7.24, -1.28, 10.68], [-4.9, -3.83, 11.44], [-5.99, -2.08, 11.83], [-8.48, -0.47, 11.84], [-3.62, 2.07, 13.11], [-1.12, 0.48, 13.11], [-4.84, -1.28, 13.47], [-2.37, 1.28, 14.29], [-8.26, -0.33, 14.7], [-6.21, -2.23, 14.7], [-1.35, 0.33, 15.9], [-3.39, 2.23, 15.9], [-7.24, -1.28, 16.31], [-4.9, -3.83, 17.13], [-5.99, -2.07, 17.49], [-8.48, -0.48, 17.49], [-3.62, 2.07, 18.79], [-1.12, 0.48, 18.79], [-4.84, -1.28, 19.14], [-2.37, 1.28, 19.97], [-8.26, -0.33, 20.38], [-6.21, -2.23, 20.38], [-1.35, 0.33, 21.57], [-3.39, 2.23, 21.57], [-7.24, -1.28, 21.98], [-4.9, -3.83, 22.81], [-5.99, -2.07, 23.16], [-8.48, -0.48, 23.16], [-3.65, 2.05, 24.48], [-1.14, 0.46, 24.43], [-4.84, -1.27, 24.78], [-2.37, 1.25, 25.61], [-8.23, -0.33, 26.03], [-6.24, -2.25, 25.95], [-1.33, 0.28, 27.18], [-3.37, 2.22, 27.28], [-7.18, -1.3, 27.59], [-5.04, -4.06, 28.51], [-5.9, -2.17, 28.64], [-8.19, -0.3, 28.78], [-3.64, -2.82, 7.45], [-6.05, 0.28, 7.45], [-4.71, 3.84, 8.06], [-7.18, 1.28, 8.53], [-3.49, -0.26, 9.07], [-6.06, 2.83, 9.07], [-6.14, 0.29, 10.22], [-3.54, -2.84, 10.22], [-2.43, -1.28, 10.68], [-4.77, 1.28, 11.44], [-5.86, 3.02, 11.83], [-3.68, -0.47, 11.84], [-3.75, -3.04, 13.11], [-5.93, 0.48, 13.11], [-4.71, 3.83, 13.47], [-7.17, 1.28, 14.29], [-3.46, -0.33, 14.7], [-6.08, 2.88, 14.7], [-6.15, 0.33, 15.9], [-3.52, -2.88, 15.9], [-2.43, -1.28, 16.31], [-4.77, 1.28, 17.13], [-5.86, 3.04, 17.49], [-3.68, -0.48, 17.49], [-3.75, -3.04, 18.79], [-5.93, 0.48, 18.79], [-4.71, 3.83, 19.14], [-7.17, 1.28, 19.97], [-3.46, -0.33, 20.38], [-6.08, 2.88, 20.38], [-6.15, 0.33, 21.57], [-3.52, -2.88, 21.57], [-2.43, -1.28, 21.98], [-4.77, 1.28, 22.81], [-5.86, 3.04, 23.16], [-3.68, -0.48, 23.16], [-3.76, -3.04, 24.52], [-5.94, 0.49, 24.47], [-4.71, 3.83, 24.8], [-7.16, 1.28, 25.65], [-3.47, -0.36, 26.08], [-6.1, 2.88, 26.07], [-6.05, 0.33, 27.25], [-3.49, -2.92, 27.44], [-2.48, -1.3, 27.68], [-4.76, 1.32, 28.43], [-5.78, 3.1, 28.82], [-3.44, -0.22, 28.91], [-4.02, -0.35, 52.84], [-4.34, -3.2, 53.03], [-1.74, -0.8, 52.62], [-1.93, 1.92, 52.58], [-1.69, -0.73, 50.55], [-4.27, -0.79, 50.38], [-1.85, 2.01, 50.41], [-4.52, -3.48, 50.24], [-1.79, 1.92, 48.13], [-2.01, -0.82, 47.96], [-4.48, -3.38, 47.96], [-4.57, -1.02, 47.79], [-4.44, -3.3, 45.7], [-2.06, 1.61, 45.53], [-4.53, -0.94, 45.53], [-2.29, -1.14, 45.36], [-4.49, -0.87, 43.27], [-4.71, -3.61, 43.1], [-2.24, -1.06, 43.1], [-2.33, 1.3, 42.93], [-2.2, -0.99, 40.83], [-4.76, -1.18, 40.67], [-2.29, 1.37, 40.67], [-4.98, -3.93, 40.5], [-2.25, 1.45, 38.4], [-2.47, -1.3, 38.23], [-4.94, -3.85, 38.24], [-5.03, -1.49, 38.06], [-4.9, -3.78, 35.97], [-2.52, 1.14, 35.8], [-4.99, -1.42, 35.8], [-2.74, -1.61, 35.63], [-5.0, -1.25, 33.55], [-5.13, -3.98, 33.26], [-2.62, -1.52, 33.33], [-2.83, 0.86, 33.19], [-2.62, -1.75, 31.32], [-7.45, 0.88, 30.83], [-5.14, 3.49, 31.01], [-5.49, -4.43, 30.61], [-6.36, 2.21, 52.84], [-6.67, -0.64, 53.03], [-4.08, 1.76, 52.62], [-4.26, 4.47, 52.58], [-4.02, 1.83, 50.55], [-6.61, 1.76, 50.38], [-4.19, 4.57, 50.41], [-6.86, -0.93, 50.24], [-4.13, 4.48, 48.13], [-4.35, 1.73, 47.96], [-6.82, -0.83, 47.96], [-6.91, 1.54, 47.79], [-6.78, -0.75, 45.7], [-4.4, 4.17, 45.53], [-6.86, 1.61, 45.53], [-4.62, 1.42, 45.36], [-6.83, 1.69, 43.27], [-7.05, -1.06, 43.1], [-4.58, 1.49, 43.1], [-4.67, 3.85, 42.93], [-4.54, 1.57, 40.83], [-7.1, 1.38, 40.67], [-4.63, 3.93, 40.67], [-7.32, -1.37, 40.5], [-4.59, 4.0, 38.4], [-4.81, 1.26, 38.23], [-7.27, -1.3, 38.24], [-7.37, 1.06, 38.06], [-7.23, -1.22, 35.97], [-4.86, 3.69, 35.8], [-7.32, 1.13, 35.8], [-5.08, 0.94, 35.63], [-7.23, 1.14, 33.57], [-7.55, -1.53, 33.42], [-5.07, 0.86, 33.47], [-5.15, 3.6, 33.2], [-4.96, 1.15, 30.81], [-5.05, -1.47, 30.72], [-2.79, 1.1, 31.06], [-2.89, 3.12, 31.09]], "relaxed_positions_A": [[-3.51, 2.29, 7.45], [-1.24, 0.28, 7.45], [-4.84, -1.27, 8.06], [-2.38, 1.28, 8.53], [-8.3, -0.26, 9.07], [-6.19, -2.28, 9.07], [-1.33, 0.29, 10.22], [-3.41, 2.27, 10.22], [-7.24, -1.28, 10.68], [-4.9, -3.83, 11.44], [-5.99, -2.08, 11.83], [-8.48, -0.47, 11.84], [-3.62, 2.07, 13.11], [-1.12, 0.48, 13.11], [-4.84, -1.28, 13.47], [-2.37, 1.28, 14.29], [-8.26, -0.33, 14.7], [-6.21, -2.23, 14.7], [-1.35, 0.33, 15.9], [-3.39, 2.23, 15.9], [-7.24, -1.28, 16.31], [-4.9, -3.83, 17.13], [-5.99, -2.07, 17.49], [-8.48, -0.48, 17.49], [-3.62, 2.07, 18.79], [-1.12, 0.48, 18.79], [-4.84, -1.28, 19.14], [-2.37, 1.28, 19.97], [-8.26, -0.33, 20.38], [-6.21, -2.23, 20.38], [-1.35, 0.33, 21.57], [-3.39, 2.23, 21.57], [-7.24, -1.28, 21.98], [-4.9, -3.83, 22.81], [-5.99, -2.07, 23.16], [-8.48, -0.48, 23.16], [-3.65, 2.05, 24.47], [-1.14, 0.46, 24.43], [-4.84, -1.27, 24.8], [-2.37, 1.25, 25.62], [-8.23, -0.34, 26.03], [-6.23, -2.25, 25.95], [-1.32, 0.28, 27.16], [-3.37, 2.22, 27.29], [-7.17, -1.31, 27.61], [-5.04, -4.07, 28.53], [-5.88, -2.17, 28.64], [-8.18, -0.29, 28.79], [-3.64, -2.82, 7.45], [-6.05, 0.28, 7.45], [-4.71, 3.84, 8.06], [-7.18, 1.28, 8.53], [-3.49, -0.26, 9.07], [-6.06, 2.83, 9.07], [-6.14, 0.29, 10.22], [-3.54, -2.84, 10.22], [-2.43, -1.28, 10.68], [-4.77, 1.28, 11.44], [-5.86, 3.02, 11.83], [-3.68, -0.47, 11.84], [-3.75, -3.04, 13.11], [-5.93, 0.48, 13.11], [-4.71, 3.83, 13.47], [-7.17, 1.28, 14.29], [-3.46, -0.33, 14.7], [-6.08, 2.88, 14.7], [-6.15, 0.33, 15.9], [-3.52, -2.88, 15.9], [-2.43, -1.28, 16.31], [-4.77, 1.28, 17.13], [-5.86, 3.04, 17.49], [-3.68, -0.48, 17.49], [-3.75, -3.04, 18.79], [-5.93, 0.48, 18.79], [-4.71, 3.83, 19.14], [-7.17, 1.28, 19.97], [-3.46, -0.33, 20.38], [-6.08, 2.88, 20.38], [-6.15, 0.33, 21.57], [-3.52, -2.88, 21.57], [-2.43, -1.28, 21.98], [-4.77, 1.28, 22.81], [-5.86, 3.04, 23.16], [-3.68, -0.48, 23.16], [-3.76, -3.04, 24.51], [-5.94, 0.49, 24.46], [-4.71, 3.83, 24.82], [-7.16, 1.27, 25.66], [-3.47, -0.36, 26.07], [-6.09, 2.88, 26.05], [-6.04, 0.32, 27.23], [-3.48, -2.92, 27.41], [-2.46, -1.3, 27.68], [-4.76, 1.3, 28.47], [-5.77, 3.1, 28.8], [-3.42, -0.23, 28.9], [-4.01, -0.36, 52.85], [-4.32, -3.21, 53.05], [-1.73, -0.81, 52.63], [-1.91, 1.9, 52.59], [-1.67, -0.74, 50.56], [-4.26, -0.81, 50.39], [-1.84, 2.0, 50.42], [-4.51, -3.5, 50.25], [-1.78, 1.91, 48.14], [-2.0, -0.84, 47.97], [-4.46, -3.4, 47.97], [-4.56, -1.03, 47.8], [-4.43, -3.32, 45.71], [-2.05, 1.6, 45.54], [-4.51, -0.96, 45.54], [-2.27, -1.15, 45.37], [-4.48, -0.88, 43.28], [-4.7, -3.63, 43.11], [-2.23, -1.08, 43.11], [-2.32, 1.28, 42.94], [-2.19, -1.0, 40.85], [-4.75, -1.19, 40.68], [-2.28, 1.36, 40.68], [-4.97, -3.94, 40.51], [-2.24, 1.43, 38.42], [-2.46, -1.31, 38.25], [-4.92, -3.87, 38.25], [-5.02, -1.51, 38.08], [-4.88, -3.79, 35.98], [-2.51, 1.12, 35.82], [-4.97, -1.43, 35.82], [-2.73, -1.63, 35.65], [-4.97, -1.25, 33.56], [-5.12, -4.0, 33.28], [-2.62, -1.55, 33.34], [-2.82, 0.85, 33.18], [-2.62, -1.74, 31.31], [-7.44, 0.89, 30.85], [-5.12, 3.46, 31.02], [-5.5, -4.44, 30.61], [-6.34, 2.19, 52.85], [-6.66, -0.66, 53.05], [-4.07, 1.74, 52.63], [-4.25, 4.46, 52.59], [-4.01, 1.81, 50.56], [-6.59, 1.75, 50.39], [-4.17, 4.55, 50.42], [-6.85, -0.95, 50.25], [-4.12, 4.46, 48.14], [-4.34, 1.72, 47.97], [-6.8, -0.84, 47.97], [-6.9, 1.52, 47.8], [-6.76, -0.77, 45.71], [-4.39, 4.15, 45.54], [-6.85, 1.59, 45.54], [-4.61, 1.4, 45.37], [-6.81, 1.67, 43.28], [-7.03, -1.08, 43.11], [-4.56, 1.47, 43.11], [-4.66, 3.84, 42.94], [-4.53, 1.55, 40.85], [-7.08, 1.36, 40.68], [-4.61, 3.91, 40.68], [-7.3, -1.39, 40.51], [-4.57, 3.99, 38.42], [-4.8, 1.24, 38.25], [-7.26, -1.32, 38.25], [-7.35, 1.05, 38.08], [-7.22, -1.24, 35.98], [-4.85, 3.68, 35.82], [-7.31, 1.12, 35.82], [-5.07, 0.93, 35.65], [-7.21, 1.15, 33.57], [-7.52, -1.53, 33.41], [-5.05, 0.86, 33.5], [-5.14, 3.56, 33.2], [-4.95, 1.15, 30.76], [-5.04, -1.47, 30.74], [-2.76, 1.08, 31.06], [-2.88, 3.11, 31.08]], "largest_force_eV_per_A": 0.047}, "run_times": ["structure search with the learned potential PET-MAD and D3 (176 atoms): 316 s on 16 vCPUs (AMD EPYC).", "r²SCAN+rVV10 potentials and edges of a bulk crystal in our DFT code, 2 runs (4 to 12 atoms): 5 s each on 16 vCPUs (AMD EPYC).", "HSE06 band edges of a bulk crystal in our DFT code, 2 runs (4 to 12 atoms): 11 to 13 s each on 16 vCPUs (AMD EPYC).", "r²SCAN+rVV10 relaxation of a slab in our DFT code, 3 runs (80 to 176 atoms): 35 to 356 s each on 16 vCPUs (AMD EPYC).", "r²SCAN+rVV10 single point of a slab in our DFT code, 3 runs (80 to 176 atoms): 29 to 328 s each on 16 vCPUs (AMD EPYC)."]}